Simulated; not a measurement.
{"series": "Adsorption of the disubstituted silanes, SiH2X2, on bare β-Si₃N₄(0001)", "what_changes": "the group X", "about": "These values are gathered from the members' own records, and the series may have further members that aren't given here. A pair of members is compared in the methods that have both. The methods disagree on it if two put it in opposite orders, each by more than any stated margin, and it's otherwise too close to tell if one is within that margin. Signs are counted likewise. A percentage is null where the mean size is within the margin. Agreement between methods doesn't show that they're right.", "quantities": [{"quantity": "adsorption energy, in eV", "methods_and_checks": ["Plane-wave PAW DFT, with one adsorbate in a periodic slab's cell. A learned potential proposed the poses, r²SCAN+rVV10 relaxed the best, and the other functionals took its lowest structure, which they relaxed again on metals and left as it was elsewhere, so another form may be lower in them. Each value is for the lowest structure found in which the adsorbate stays whole, counted from the clean slab and the free adsorbate, and is negative for binding. A member that reacted in every start, or in effect in its lowest structure, is missing. Reactions weren't searched for and no barrier was calculated, so a member with no remark on a lower product may be only metastable too. Members can also differ in their cell, as each one's coverage shows, and unlike surfaces in their slab's thickness and in how fully they're ended."], "members": [{"member": "SiH2Cl2", "note": "0.7 per nm²; Si bonded to the surface's N at 1.74 Å, with 1 Si–Cl bond much stretched; counted from a metastable form of the clean slab; the search also met a lower product of a reaction, at -4.00 eV in r²SCAN+rVV10; its class is unchecked against measurements; its own record has a doubt", "r²SCAN+rVV10": -3.48, "rev-vdW-DF2": -3.19, "RPBE-D3": -2.94, "HSE06-D3": -3.75, "ωB97M-V": -3.57}, {"member": "SiH2I2", "note": "0.7 per nm²; I bonded to the surface's Si at 2.69 Å; counted from a metastable form of the clean slab; the search also met a lower product of a reaction, at -3.84 eV in r²SCAN+rVV10; its class is unchecked against measurements", "r²SCAN+rVV10": -1.47, "rev-vdW-DF2": -1.39, "RPBE-D3": -1.33, "HSE06-D3": -1.84, "ωB97M-V": -1.47}, {"member": "SiH2(NEt2)2", "note": "0.7 per nm²; Si bonded to the surface's N at 1.76 Å, with 1 Si–N bond much stretched; counted from a metastable form of the clean slab; the search also met a lower product of a reaction, at -5.37 eV in r²SCAN+rVV10; its class is unchecked against measurements; its own record has a doubt", "r²SCAN+rVV10": -4.69, "rev-vdW-DF2": -4.23, "RPBE-D3": -3.96, "HSE06-D3": -5.03, "ωB97M-V": -4.95}, {"member": "SiH2(NHtBu)2", "note": "0.7 per nm²; N bonded to the surface's Si at 1.74 Å, hydrogen-bonded, with 1 Si–N bond much stretched; counted from a metastable form of the clean slab; the search also met a lower product of a reaction, at -6.91 eV in r²SCAN+rVV10; its class is unchecked against measurements; its own record has a doubt", "r²SCAN+rVV10": -5.66, "rev-vdW-DF2": -5.22, "RPBE-D3": -5.0, "HSE06-D3": -6.07, "ωB97M-V": -5.87}], "agreement": {"margin": 0.05, "all methods": {"on_each_member's_sign": {"agree": 4, "disagree": 0}, "on_each_pair's_order": {"agree": 6, "disagree": 0}}, "rev-vdW-DF2 against r²SCAN+rVV10": {"on_each_member's_sign": {"agree": 4, "disagree": 0}, "on_each_pair's_order": {"agree": 6, "disagree": 0}, "mean_difference": 0.318, "mean_absolute_difference_as_percent_of_the_mean_size": 8.3, "mean_absolute_difference_in_changes_between_members_as_percent_of_their_mean_size": 9.4}, "RPBE-D3 against r²SCAN+rVV10": {"on_each_member's_sign": {"agree": 4, "disagree": 0}, "on_each_pair's_order": {"agree": 6, "disagree": 0}, "mean_difference": 0.518, "mean_absolute_difference_as_percent_of_the_mean_size": 13.5, "mean_absolute_difference_in_changes_between_members_as_percent_of_their_mean_size": 13.7}, "HSE06-D3 against r²SCAN+rVV10": {"on_each_member's_sign": {"agree": 4, "disagree": 0}, "on_each_pair's_order": {"agree": 6, "disagree": 0}, "mean_difference": -0.348, "mean_absolute_difference_as_percent_of_the_mean_size": 9.1, "mean_absolute_difference_in_changes_between_members_as_percent_of_their_mean_size": 3.3}, "ωB97M-V against r²SCAN+rVV10": {"on_each_member's_sign": {"agree": 4, "disagree": 0}, "on_each_pair's_order": {"agree": 6, "disagree": 0}, "mean_difference": -0.14, "mean_absolute_difference_as_percent_of_the_mean_size": 3.7, "mean_absolute_difference_in_changes_between_members_as_percent_of_their_mean_size": 6.5}}}]}